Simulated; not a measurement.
{"material": "amorphous Si₈₈Mg₁₂ oxynitride with 32% N", "family": "silicate, aluminate and oxynitride glasses", "design": {"Al": 0, "Mg": 12, "Sr": 0, "La": 0, "Y": 0, "Sc": 0, "Ta": 0, "Ti": 0, "nitrogen": 32}, "nominal_atomic_percent": {"Si": 33.58, "Mg": 4.58, "O": 42.05, "N": 19.79}, "method": "One small cell of this glass, which a learned potential quenched from the melt. r²SCAN in the DFT code relaxed the atoms without spin, in a cell whose volume the potential had set, and HSE06 was run on the result. A gap lies between a cell's highest filled and lowest empty levels at Γ, so tail and defect states count. The formation energy is from the elements' crystals and O₂ and N₂ molecules, with no correction. The quench is many orders of magnitude faster than any real melt's, and the glass has no hydrogen or pores, so a deposited film may be denser or lighter. This composition may crystallise, unmix or lose nitrogen when it is really melted.", "check_against_measurements": "None of these values has been checked against measurements.", "atoms_in_the_cell": {"Mg": 3, "N": 16, "O": 33, "Si": 27}, "shows_crystalline_order": false, "formation_energy_ev_per_atom": -2.217, "r2scan_gap_ev": 3.048, "hse06_gap_ev": 3.984, "relaxation": {"converged": true, "steps": 6, "energy_change_ev": -0.134, "largest_force_left_ev_per_angstrom": 0.031}, "structure_from_the_learned_potential": {"cubic_cell_side_angstrom": 10.055, "positions_angstrom": {"Mg": [[7.976, 5.284, 8.367], [7.389, 5.316, 1.731], [4.107, 6.08, 3.095]], "N": [[0.382, 1.077, 5.551], [10.037, 5.512, 8.099], [7.138, 4.463, 3.655], [5.558, 9.486, 2.023], [4.848, 0.218, 4.642], [4.541, 3.837, 2.647], [1.777, 2.425, 3.316], [2.005, 3.043, 8.648], [3.978, 4.16, 7.141], [1.099, 6.474, 5.605], [9.279, 1.708, 9.139], [4.548, 4.052, 9.778], [6.996, 3.464, 0.993], [2.328, 5.238, 3.419], [6.954, 3.408, 8.41], [2.825, 1.805, 6.059]], "O": [[5.32, 2.789, 5.087], [5.896, 6.561, 2.108], [9.609, 5.572, 3.518], [2.22, 9.108, 5.994], [0.31, 0.141, 2.624], [8.67, 8.943, 9.547], [4.76, 1.711, 0.975], [0.442, 7.2, 0.208], [7.148, 1.005, 0.352], [8.002, 6.371, 0.092], [1.691, 7.621, 8.001], [9.392, 3.074, 4.248], [1.206, 3.768, 6.048], [2.401, 5.657, 9.461], [3.672, 6.925, 6.421], [1.444, 0.586, 8.103], [8.794, 8.127, 1.988], [2.903, 0.158, 2.531], [1.105, 7.664, 3.131], [6.66, 8.215, 4.171], [4.224, 8.009, 3.376], [7.261, 0.569, 8.013], [4.972, 1.181, 7.191], [1.484, 1.299, 0.638], [5.219, 9.653, 9.326], [5.852, 5.621, 7.515], [4.951, 5.356, 4.848], [2.329, 3.707, 1.138], [8.81, 4.955, 5.896], [7.57, 0.397, 5.257], [5.938, 8.87, 6.691], [9.276, 9.507, 7.125], [9.356, 8.799, 4.556]], "Si": [[4.491, 1.532, 5.675], [2.704, 3.79, 2.707], [9.119, 10.023, 5.586], [5.798, 10.024, 7.848], [7.613, 2.49, 9.736], [6.287, 9.434, 5.183], [2.57, 3.205, 7.037], [4.575, 5.604, 6.427], [1.723, 0.52, 6.495], [2.156, 7.54, 6.464], [4.232, 9.665, 3.167], [5.868, 7.992, 2.771], [1.053, 6.202, 3.862], [8.947, 7.648, 0.413], [0.257, 5.259, 6.486], [8.723, 0.143, 8.521], [5.61, 4.006, 4.054], [5.423, 4.122, 8.298], [1.589, 1.054, 2.228], [5.3, 3.276, 1.107], [5.677, 0.404, 0.648], [0.759, 2.514, 4.72], [8.626, 4.503, 4.311], [9.911, 8.696, 3.045], [2.825, 4.13, 9.734], [0.97, 1.729, 9.208], [1.077, 6.46, 8.965]]}}, "structure_relaxed_by_dft": {"cubic_cell_side_angstrom": 10.055, "positions_angstrom": {"Mg": [[7.993, 5.278, 8.396], [7.363, 5.298, 1.72], [4.112, 6.086, 3.076]], "N": [[0.376, 1.075, 5.536], [0.007, 5.494, 8.126], [7.135, 4.471, 3.685], [5.552, 9.478, 1.993], [4.842, 0.216, 4.627], [4.545, 3.865, 2.633], [1.795, 2.44, 3.32], [1.979, 3.049, 8.657], [3.951, 4.157, 7.144], [1.087, 6.478, 5.612], [9.281, 1.706, 9.146], [4.552, 4.026, 9.778], [7.008, 3.444, 0.995], [2.327, 5.262, 3.405], [6.962, 3.406, 8.397], [2.81, 1.782, 6.093]], "O": [[5.256, 2.797, 5.065], [5.895, 6.56, 2.103], [9.607, 5.579, 3.514], [2.195, 9.101, 6.002], [0.313, 0.153, 2.627], [8.736, 8.927, 9.529], [4.772, 1.707, 0.984], [0.462, 7.164, 0.237], [7.154, 0.993, 0.324], [8.014, 6.379, 0.117], [1.673, 7.628, 8.017], [9.413, 3.088, 4.235], [1.208, 3.758, 6.04], [2.432, 5.66, 9.455], [3.654, 6.927, 6.423], [1.421, 0.571, 8.12], [8.812, 8.139, 1.985], [2.891, 0.152, 2.537], [1.104, 7.673, 3.136], [6.658, 8.222, 4.157], [4.229, 8.016, 3.37], [7.286, 0.536, 7.987], [5.019, 1.187, 7.155], [1.481, 1.323, 0.65], [5.216, 9.678, 9.3], [5.83, 5.601, 7.519], [4.939, 5.36, 4.856], [2.314, 3.735, 1.14], [8.823, 4.947, 5.903], [7.553, 0.4, 5.269], [5.925, 8.86, 6.68], [9.306, 9.51, 7.117], [9.347, 8.814, 4.553]], "Si": [[4.471, 1.525, 5.668], [2.71, 3.814, 2.701], [9.099, 10.032, 5.59], [5.819, 10.018, 7.835], [7.6, 2.481, 9.73], [6.278, 9.429, 5.177], [2.549, 3.204, 7.05], [4.561, 5.6, 6.435], [1.688, 0.503, 6.511], [2.14, 7.539, 6.486], [4.232, 9.662, 3.144], [5.862, 7.988, 2.753], [1.046, 6.21, 3.862], [8.976, 7.64, 0.418], [0.24, 5.279, 6.509], [8.741, 0.138, 8.524], [5.602, 4.014, 4.055], [5.426, 4.101, 8.298], [1.589, 1.069, 2.238], [5.328, 3.269, 1.112], [5.687, 0.408, 0.63], [0.771, 2.523, 4.727], [8.628, 4.509, 4.32], [9.918, 8.71, 3.049], [2.84, 4.127, 9.731], [0.963, 1.732, 9.214], [1.1, 6.455, 8.987]]}}, "run_times": ["a learned potential's quench at 7 K/ps in LAMMPS, 4 melts to a run, 4 runs (396 to 403 atoms): 4,049 to 4,308 s each on 4 vCPUs (AMD EPYC).", "a learned potential's quench of 6 small cells in LAMMPS (81 atoms): 258 s on 4 vCPUs (AMD EPYC).", "r²SCAN relaxation, 6 runs (79 to 81 atoms): 18 to 36 s each on 16 vCPUs (AMD EPYC, Intel Xeon).", "r²SCAN single point, 6 runs (79 to 81 atoms): 5 to 14 s each on 16 vCPUs (AMD EPYC, Intel Xeon).", "HSE06 single point, 6 runs (79 to 81 atoms): 13 to 30 s each on 16 vCPUs (AMD EPYC, Intel Xeon)."]}